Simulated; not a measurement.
{"property": "local vibrational modes of a defect", "host": "4H-SiC", "formula": "SiC", "defect": "B on a site of Si paired with Cl on a site of C", "symbol": "B_Si–Cl_C", "charge": "+1", "space_group_of_the_host": "P6_3mc", "series": ["Local modes of B on a site of Si paired with another defect, in 4H-SiC", "Local modes of B_Si–Cl_C in 4H-SiC, by charge", "Local modes of B_Si–Cl_C(+1) across hosts"], "method": "Every value is calculated by DFT, and not measured, in the plane-wave PAW program VASP 6.6.1, and is in the meta-GGA r²SCAN unless it's under another method's name. The cell has 96 sites, on the lattice of r²SCAN in our DFT code, with one mean-value k-point, a cutoff of 500 eV and the PAW files B_GW, C_GW_new, Cl_GW and Si. Its charge has a uniform background, and its forces no correction for that. Each run began with a rough one in PBEsol, from neutral atoms, whose mismatch in charge can set off a BRMIX warning there. The form and spin that it starts from were the lowest at this charge in HSE06, in a search of many sites, shapes and spins in our DFT code, on an earlier build, in which this charge is stable for some Fermi levels. That leaves out states whose carrier spreads into the host's bands. Such a search misses a lower form in about 4% of cases. r²SCAN relaxed that start, and moved the light atom (B#1) by ±0.02 Å along three axes. The other force constants began as the perfect supercell's in r²SCAN, with guessed springs for new bonds. Those that a local mode needs were then calculated, by further moves along it, until at least 95% of it lay along calculated moves. That analysis is by our own code. To compare methods, the screened hybrid HSE06 and the GGAs PBEsol and RPBE were each set to relax the defect in that cell, and to move one light atom there along its stiffest axis. All keep that one lattice. Each method's own would change its values. There is no dispersion term, spin–orbit coupling, temperature or zero-point expansion of the lattice.", "lab_check": "For modes of heavier atoms, r²SCAN passed a check against 45 measured lines in semiconductors, with none in an oxide. It found no mode for one. Its harmonic values of the rest were 2.0% off on average and 9% at worst, and its changes between defects in one host were 8% off, with the right sign in 269 of the 270 that were over 3%. HSE06 was about 2% off, and PBEsol and RPBE 3 to 4% too low. Over both H and heavier atoms, 45 isotope shifts were 4.6% off. Most of the measured lines were read in abstracts, reviews and tables, and no mode in a gap of the host's bands was among them.", "known_error": "In 95 defects in oxides, nitrides and other crystals with wide gaps, a cell of about twice this size changed local modes by 0.5% on average and 2.6% at most, but for one that relaxed otherwise. A 2×2×2 k-mesh changed those of about 120 defects by 0.2% on average and 3% at most. Harder PAW files at 950 eV changed 115 defects' modes by 0.5% on average and 7% at most. Moving every atom changed three defects' by at most 0.2%. A mode near a band's edge can count as local in one cell and not in another, and one can be missed if it's weakly localised, above all in a gap, or if it lies mostly on a displaced neighbour. Under 1,000 cm⁻¹ HSE06's values, which come from its forces, are now and then rough. ", "definitions": "A local mode here lies outside the perfect crystal's phonon bands (over 1% above their top, or in a gap and 2.5% clear of them), and has at least 30% of its kinetic energy on the light atoms and their neighbours. The defect's other atoms may have modes of their own, which are given apart, and only where they were calculated and lie over 2% above the bands. The point group is that of the atoms within about 3 Å of the defect, to 0.05 Å. Modes that it makes degenerate are given as one, at their mean, since the cell's shape and its k-points can split them, and can lower the point group too. Wavenumbers are harmonic unless they're called anharmonic, and are for each element's commonest isotope. Whether a mode shows in infrared absorption or Raman scattering isn't calculated. A light atom's force constants and own wavenumbers are with every other atom held, along its three principal axes, and aren't lines of a spectrum. Its quartiles are those of the wavenumbers among which its kinetic energy along that axis is shared once all atoms move. Inside the host's bands these are rough, since they rest mostly on the perfect crystal's force constants, and are no sharp lines. A small v is a vacancy.", "notes": ["PBEsol has no values, as by our test it relaxed to another structure, or put the unpaired electrons elsewhere.", "RPBE has no values, as by our test it relaxed to another structure, or put the unpaired electrons elsewhere."], "structure_in_r²SCAN": {"shape": "One Cl lies on a 4-fold site of C, with 3 Si at 2.21 to 2.46 Å and 1 B at 2.37 Å. One B lies 0.49 Å from a 4-fold site of Si, with 3 C at 1.64 to 1.66 Å. Those two atoms are 2.37 Å apart.", "point_group": "C1", "atoms_Å": {"B#1": "0.000 0.000 0.000", "C#2": "1.414 0.411 -0.723", "C#3": "-1.420 0.412 -0.723", "C#4": "-0.002 -0.409 1.605", "Cl#5": "0.003 -2.230 -0.787"}, "largest_force_left_eV/Å": 0.006}, "electrons_in_r²SCAN": {"net_spin_μB": 1, "least_gap_within_one_spin_at_the_k_point_eV": 1.07, "energies_of_other_net_spins_above_it_unrelaxed_eV": {"3 μB": 2.94}}, "top_of_the_host's_phonon_bands_in_r²SCAN": "956 cm⁻¹, from the force constants of a perfect cell of 160 sites. Those lack the long-range field of the longest longitudinal optical waves, which may lie higher, or in a gap. Without that field a gap among the optical bands can also close, and a mode in it then isn't listed.", "local_modes": "In r²SCAN none was found about B#1, whose motion is shared among the host's own modes, or only weakly localised.", "light_atoms_in_r²SCAN": [{"atom": "B#1", "neighbours_Å": {"C#2": 1.64, "C#3": 1.646, "C#4": 1.656}, "principal_axes": [{"axis": "-0.98 -0.05 0.19", "force_constant_eV/Å²": 22.4, "own_wavenumber_cm⁻¹": 743, "quartiles_cm⁻¹": [560, 780, 940]}, {"axis": "0.20 -0.33 0.92", "force_constant_eV/Å²": 21.4, "own_wavenumber_cm⁻¹": 727, "quartiles_cm⁻¹": [550, 720, 890]}, {"axis": "-0.01 -0.94 -0.34", "force_constant_eV/Å²": 12.7, "own_wavenumber_cm⁻¹": 561, "quartiles_cm⁻¹": [500, 550, 610]}]}], "own_wavenumber_of_B#1_along_its_stiffest_axis": {"by_method_cm⁻¹": {"r²SCAN": 743, "HSE06": 761}, "methods'_range_as_%_of_their_mean": 2.3}, "bonds_by_method_Å": {"mean from B#1 to C#2, C#3 and C#4": {"r²SCAN": 1.647, "HSE06": 1.646}}, "host_crystal": {"primitive_cell_Å": ["3.0779 0.0000 0.0000", "-1.5390 2.6655 0.0000", "0.0000 0.0000 10.0772"], "supercell_matrices": {"96 sites": [[4, 2, 0], [-2, 2, 0], [1, 2, 1]]}}, "run_times": ["r²SCAN relaxation, force constants and local modes, in VASP, in the small cell (96 atoms): 6,954 s on 16 vCPUs (AMD EPYC).", "HSE06 relaxation and displacements, in VASP, in the small cell (96 atoms): 1,460 s on 32 vCPUs (AMD EPYC).", "PBEsol relaxation and displacements, in VASP, in the small cell (96 atoms): 665 s on 16 vCPUs (AMD EPYC).", "RPBE relaxation and displacements, in VASP, in the small cell (96 atoms): 450 s on 16 vCPUs (AMD EPYC).", "r²SCAN single point at another spin, in VASP, in the small cell (96 atoms): 102 s on 16 vCPUs (AMD EPYC)."]}